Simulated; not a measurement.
{"formula": "TiNb3Mn8", "space_group": "Cm", "property": "magnetic ground state among collinear orders", "method": {"name": "r²SCAN", "program": "dft", "known_error": "On metals of V to Ni other than oxides and halides in our tests, it told rightly whether a magnet has a net moment or is an antiferromagnet in 82 of 96, made strong magnets' net moments 14% too large on average, and gave moments to 13 of 22 that have no magnetic order. Its competing phases and elements may have used any of our builds. Put on one zero, their energies agreed within 0.13 meV per atom in nine of ten, but about one magnetic run in fifty ended in another state."}, "notes": ["The moments are spins alone, and a site's is that within a sphere whose radius is about 0.4 of its atom's shortest bond.", "A label such as Nb1 counts that element's sites, in the structure's order.", "The polarisation is averaged over about 0.1 eV.", "Moments that are too large can reverse the polarisation's sign, as they do in iron.", "In our tests r²SCAN made most magnetic metals' net moments too large, a few by over half. A weak moment can be several times too large, and even a large one may not be real.", "r²SCAN's large moments on Mn made several metals' volumes over 5% too large in our tests."], "caution": "Some of these results are doubtful; see the notes after them.", "values": {"magnetic_order": "ferrimagnetic", "kind_of_order_is_decided_in_this_method": false, "net_moment_μB_per_formula_unit": 5.0, "magnetisation_T": 0.33, "site_moments_μB": {"Ti": -0.61, "Nb1": -0.26, "Nb3": -0.1, "Nb2": -0.37, "Mn3": 3.04, "Mn2": 2.93, "Mn6": 2.94, "Mn1": -2.76, "Mn5": -2.71, "Mn4": 3.01}, "spin_polarisation_at_fermi_level_percent": 28, "list_of_orders": [{"order": "spins opposed in 2/3 of the Mn–Mn pairs at 2.46 Å, none at 2.55 Å and none at 3.91 Å", "energy_meV_per_magnetic_atom": 0}, {"order": "spins opposed in half of the Mn–Mn pairs at 2.46 Å, none at 2.55 Å and none at 3.91 Å", "energy_meV_per_magnetic_atom": 7.5}, {"order": "spins opposed in 2/3 of the Mn–Mn pairs at 2.46 Å, 1/3 at 2.55 Å and none at 3.91 Å", "energy_meV_per_magnetic_atom": 8.8}, {"order": "spins opposed in half of the Mn–Mn pairs at 2.46 Å, none at 2.55 Å and all at 3.91 Å", "energy_meV_per_magnetic_atom": 17.9}, {"order": "the ground state's order (spins opposed in 5/9 of the Mn–Mn pairs at 2.46 Å, 2/3 at 2.55 Å and none at 3.91 Å)", "energy_meV_per_magnetic_atom": 33}]}, "structure": {"cell": {"a": 8.546, "b": 5.044, "c": 8.096, "beta": 90.04}, "sites": [["Ti", "2a", 0, 0, 0], ["Nb", "2a", 0.0016, 0, 0.6267], ["Nb", "2a", 0.3316, 0, 0.1266], ["Nb", "2a", 0.333, 0, 0.4939], ["Mn", "2a", 0.511, 0, 0.8117], ["Mn", "2a", 0.6611, 0, 0.0657], ["Mn", "2a", 0.6663, 0, 0.5602], ["Mn", "2a", 0.856, 0, 0.3109], ["Mn", "4b", 0.0938, 0.2469, 0.313], ["Mn", "4b", 0.2696, 0.246, 0.814]], "relaxed_in": "r²SCAN", "starting_structure": "a guess, made by putting other elements into another crystal's structure, and relaxing or resizing it with learned potentials"}, "ground_state": {"method": "r²SCAN", "program": "dft", "energy_above_hull_meV_per_atom": 33}, "notes_on_the_results": {"notes": ["By their coarse meshes of k-points, the list's energies can be several meV off.", "The crystal's relaxation began in space group P3m1 with 12 atoms in the primitive cell, and didn't keep that symmetry.", "The magnetic order is undecided, since the runs disagree on how the lowest states rank. One of them has opposed spins and no net moment, and the values are for another. Spins are opposed in all of the Mn4–Mn5 pairs at 2.38 Å and in all of the Mn1–Mn6 pairs at 2.41 Å.", "This is the lowest state found from 57 collinear starts. The list's distances and energies, per Mn, are from rougher runs with fewer k-points, on the structure relaxed from parallel spins. With the two compared states relaxed and with the full k-points, this state lies 32 meV per Mn below the state that parallel spins led to. The order that is lowest in the list ends 32 meV per Mn above this one. Some spins of a parallel start turned over by themselves, so there is no relaxed parallel state to compare with. The list leaves out further states, from +21 up.", "This order ends lower than in the list, after a relaxation that strains the crystal by up to 3.1% and shifts atoms by up to 0.11 Å."]}}